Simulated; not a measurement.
{"title": "Diffusion of Ta through ZrSi₂, as an interstitial", "series": ["Guests in ZrSi₂, between the sites", "Ta in silicides, between the sites"], "method": "Plane-wave PAW DFT in our DFT code, in a neutral periodic cell of the ideal crystal, of fixed size, at 0 K, with no zero-point energy or spin–orbit coupling. The learned potential PET-MAD-S 1.6 proposed starting structures, and gives none of the values. r²SCAN relaxed them with quicker settings: a 2×2×2 k-mesh, a smearing of 0.2 eV, coarser grids, larger cores for a host's late metals, and plane waves that fade out around 390 eV. r²SCAN's energies are single points at those structures, on a 5×5×5 mesh (interpolated from a coarser one) with that cutoff at 390 eV and a search for lower electronic and magnetic states, and are extrapolated from a smearing of 0.1 eV to none. PBEsol, RPBE and optB86b-vdW gave single points on the coarse mesh, with spin only where r²SCAN has moments and with those structures stretched to each one's own lattice, and take r²SCAN's correction for the mesh. Tantalum has 13 valence electrons.", "search": "The potential found 27 forms and tried 100 paths between them. r²SCAN then made 31 relaxations, screened the saddles that could matter by single points, and made 21 climbing-image elastic bands, from bent starts. No saddle's vibrations were calculated. The search lets the guest push out a host atom that stays near, but adds no other defect to the ideal crystal. This is diffusion through the perfect lattice, while in a real film grain boundaries are often much faster.", "definitions": "The migration barrier is the highest saddle of the lowest path found on which the guest can travel without end, over the defect's lowest form. The highest saddle over the guest's own element is the solution energy plus the barrier. The guest comes from body-centred cubic Ta. A relaxation volume is by how much the defect would swell the crystal at a fixed shape (which the bulk modulus also assumes), and directions are on the conventional cell's three axes.", "known_errors": "Interstitials' barriers in compounds haven't been checked against measurements. In tests, a final mesh 1.6 times as dense moved 9 barriers by 0.01 eV on average (0.4% of their size, and 0.03 eV at most), and 21 vacancies' formation energies by 0.03 eV on average (1.4% of their size, and 0.13 eV at most). Cells of twice the size moved 14 barriers by 0.09 eV on average (3.0% of their size, and 0.39 eV at most), and 12 vacancies' formation energies by 0.07 eV on average (2.3% of their size, and 0.29 eV at most). VASP in our DFT code's place moved 7 barriers by 0.01 eV on average (0.3% of their size, and 0.02 eV at most), and 4 vacancies' formation energies by 0.01 eV on average (0.3% of their size, and 0.02 eV at most). The search can miss a lower path or form. Of 53 routes that a test searched again, twice as hard and with other potentials, 4 ended with a saddle or a resting form over 0.1 eV lower, and 2 with one that much higher, by up to 23% of the barrier. ", "host": {"name": "ZrSi₂", "structure": "ZrSi₂ type (C49)", "space_group": "Cmcm (63)", "r²SCAN lattice constants, Å": [3.688, 14.868, 3.666], "r²SCAN bulk modulus, GPa": 133, "supercell": "120 sites, at least 13.93 Å from their images", "formation energy, eV per atom": {"r²SCAN": -0.66, "PBEsol": -0.76, "RPBE": -0.63, "optB86b-vdW": -0.67}, "r²SCAN mean Bader charges, e": {"Zr": 1.44, "Si": -0.72}, "r²SCAN chemical potentials, in eV from the pure elements'": {"Zr-rich (where Si vacancies cost nothing)": {"Zr": -0.4, "Si": -0.79}, "Si-rich": {"Zr": -1.99, "Si": 0.0}}}, "values": {"migration barrier, eV": {"r²SCAN": 2.11, "PBEsol": 1.83, "RPBE": 1.95, "optB86b-vdW": 2.01}, "solution energy, eV": {"r²SCAN": 2.61, "PBEsol": 2.96, "RPBE": 2.66, "optB86b-vdW": 2.79}, "highest saddle over the guest's own element, eV": {"r²SCAN": 4.72, "PBEsol": 4.79, "RPBE": 4.6, "optB86b-vdW": 4.8}, "directions": "That barrier is for travel along [1 0 0] or any equivalent.", "migration barrier within the (0 1 0) plane or any equivalent, eV": {"r²SCAN": 2.23, "PBEsol": 1.89, "RPBE": 2.0, "optB86b-vdW": 2.06}, "migration barrier in all three dimensions (an upper bound), eV": {"r²SCAN": 5.24, "PBEsol": 5.07, "RPBE": 4.78, "optB86b-vdW": 4.94}, "agreement": "r²SCAN, PBEsol, RPBE and optB86b-vdW put the migration barrier from 1.83 to 2.11 eV, a spread of 13% of r²SCAN's value."}, "rates": {"about": "Each is log₁₀ of a rate in s⁻¹, as ν exp(−E/kT) with that functional's energy. ν is 3.6 THz, the frequency in a sine-shaped well of the limiting hop's r²SCAN height, length and mass. That leaves out the entropy and the number of equivalent hops, which can add two or more decades, and an error of 0.1 eV is 0.75 decades at 400 °C.", "one interstitial's passages over the highest saddle": {"100 °C": {"r²SCAN": -15.9, "PBEsol": -12.1, "RPBE": -13.7, "optB86b-vdW": -14.6}, "400 °C": {"r²SCAN": -3.2, "PBEsol": -1.1, "RPBE": -2.0, "optB86b-vdW": -2.5}, "800 °C": {"r²SCAN": 2.7, "PBEsol": 4.0, "RPBE": 3.4, "optB86b-vdW": 3.1}}}, "the lowest form, in r²SCAN": {"form": "The guest lies off the sites, 2.0 Å from the nearest.", "guest's nearest atoms' distances, Å": {"Si": [2.38, 2.38, 2.39, 2.39, 2.41], "Zr": [2.87, 2.97, 2.97, 2.97, 2.97]}, "guest's Bader charge, e": 0.16, "guest's Bader volume, Å³": 15.2, "guest's moment, μB": 0.0, "relaxation volume, Å³": 29.4, "atoms around the guest (x y z from it, Å)": "Si 0.00 0.87 -2.22; Si 0.00 0.87 2.22; Si -2.23 0.86 0.00; Si 2.23 0.86 0.00; Si 0.00 -2.41 0.00; Zr 0.00 2.87 0.00; Zr -1.87 -1.34 -1.88; Zr -1.87 -1.34 1.88; Zr 1.87 -1.34 -1.88; Zr 1.87 -1.34 1.88"}, "the highest saddle, in r²SCAN": {"on a hop in which": "an atom of Si moves 2.12 Å and the guest moves 1.89 Å", "guest's nearest atoms' distances, Å": {"Si": [2.46, 2.47, 2.57, 2.66, 2.89, 3.08], "Zr": [2.75, 2.76, 3.05]}, "guest's Bader charge, e": 0.47, "guest's Bader volume, Å³": 16.5, "guest's moment, μB": 0.0, "relaxation volume, Å³": 22.1, "atoms around the guest (x y z from it, Å)": "Si 1.28 0.65 -2.00; Si -0.61 1.49 1.88; Si 1.53 0.58 1.99; Si 1.08 -2.43 0.05; Zr -0.66 -1.76 -2.01; Zr -0.67 -1.65 2.11; Si -2.30 0.46 -1.69; Zr 1.24 2.78 0.07; Si 3.03 0.55 0.02; Si -2.65 0.39 1.84; Si -2.37 -2.30 0.05"}, "path": {"about": "Energies here are r²SCAN's with the quicker settings, over form A, which is the lowest with the final ones. These hops can be repeated without end, and each round advances the guest by 3.69 Å along [1 0 0] on average.", "forms": {"A": {"energy, eV": 0.0, "form": "The guest lies off the sites, 2.0 Å from the nearest."}, "B": {"energy, eV": 1.86, "form": "The guest is on a site of Si, 0.42 Å from its centre. An atom of Si (2.4 Å from the guest) lies off the sites, 2.27 Å from an atom of Si."}}, "hops": [{"from": "A", "to": "B", "in which": "an atom of Si moves 2.12 Å and the guest moves 1.89 Å", "top, eV": 2.07}, {"from": "B", "to": "A", "in which": "an atom of Si moves 2.12 Å and the guest moves 1.89 Å", "top, eV": 2.07}]}, "run_times": ["r²SCAN relaxation of the perfect supercell, in our DFT code (120 atoms): 83 s on 16 vCPUs (AMD EPYC).", "r²SCAN single points at the full cutoff, on the fine mesh with a search for lower electronic states, and on the coarse mesh, in our DFT code, 6 runs (120 to 121 atoms): 28 to 34 s each on one H100.", "single points in PBEsol, RPBE, optB86b-vdW, in our DFT code, 2 runs (120 to 121 atoms): 9 to 29 s each on one H100.", "relaxations of a reference crystal or molecule in each functional, in our DFT code, 8 runs (1 to 8 atoms): 5 to 55 s each on 8 vCPUs (AMD EPYC).", "a search for forms and paths with the learned potential PET-MAD-S 1.6, which only proposes structures, 2 runs (121 atoms): 1,152 to 2,187 s each on 8 vCPUs (AMD EPYC, Intel Xeon).", "a stretch of the search for the lowest path, which is many r²SCAN relaxations and elastic bands, in our DFT code (121 atoms): 582 s on one H100."]}